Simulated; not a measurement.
{"material": "Aea2 Si₂CN₄(100) on I4/mmm Ca₄As₂O(001)", "family": "junctions of semiconductors and insulators", "design": {"substrate": "Ca4As2O", "film": "Si2CN4", "fit": 1}, "method": "One abrupt interface between two stoichiometric slabs in vacuum, at 0 K, with the film strained to the substrate. Indices are on the axes of each space group's standard setting. Each crystal was relaxed beforehand in r²SCAN+rVV10 in VASP. The learned potential PET-MAD ranked its faces and endings, and with D3 chose the arrangement, and but for magnetic metals and some other magnets set the film's thinning and inner displacements and each slab's far face, which DFT holds as they are. r²SCAN+rVV10 in our DFT code (PAW, 480 eV, dipole correction) relaxed up to 6 Å on each side of the interface, and the same atoms of each slab alone, for up to three pairs of endings. The values are those of the pair with the highest work of separation less the cost of its two cuts, which is the potential's less what the bare slabs gain in DFT. Band edges are those of the unstrained bulk crystals in HSE06, plus any spin–orbit shift from r²SCAN in VASP, lined up by the atoms' potentials in each slab's middle, and followed to the interface along any field there.", "check_against_measurements": {"summary": "The valence offsets were compared with published measurements on 103 pairs, whatever face was measured, and the conduction offsets on 40, many of them derived from measured gaps. They were 0.91 and 0.93 eV off (root mean square). Half of the valence offsets were within 0.38 eV, but 19 missed by over 1 eV, and the worst by 3.9 eV. Sorted afterwards, those with a face that is said to be made neutral by a partly filled plane, or with a warning of a field, did no better than predicting no change, and those with a gap of over 6 eV were about 1.2 eV off. The work and the dipole are unchecked. About a fifth of the library was added after this comparison: most of its magnets, ordered alloys and semimetals, every crystal of over 24 atoms, and those with Pr, Nd or a noble gas.", "properties": {"valence offset": {"bar": "missed, with a mean error in a change of 0.92 eV, against a bar of 0.35 and 1.76 for predicting no change", "least_change_taken_as_resolved": "0.95 eV"}, "conduction offset": {"bar": "missed, with a mean error in a change of 0.70 eV, against a bar of 0.35 and 1.42 for predicting no change", "least_change_taken_as_resolved": "0.95 eV"}}}, "known_limit": "Our DFT code often warns that a k-mesh, which is shifted off Γ, lacks the crystal's symmetry. For 107 bulk crystals with that warning, the HSE06 gaps were within 0.1 eV of VASP's. Its effect on the slabs is untested.", "warnings": ["Nothing tests how far the two crystals would react in time, or whether this interface could be grown. Other faces, endings or oxygen contents can give very different values."], "substrate": {"formula": "Ca4As2O", "space_group": "I4/mmm", "lattice_lengths_A": [4.53, 4.53, 15.358], "face": "(001)", "cells_in_the_ending": 1, "outer_planes_before_relaxing": "Ca, As at 0.5 Å, Ca₂O at 2.6 Å", "on_the_relaxed_bare_face": "each element's outermost atom lies at a depth of 0.0 Å for Ca, 0.4 Å for As and 2.5 Å for O", "hse06_gap_eV": 1.86, "r2scan_rvv10_gap_without_spin_orbit_coupling_eV": 1.55, "spin_orbit_coupling_included": true, "bare_ionisation_energy_eV": 3.9, "bare_electron_affinity_eV": 2.05}, "film": {"formula": "Si2CN4", "space_group": "Aea2", "lattice_lengths_A": [5.447, 13.937, 4.835], "face": "(100)", "cells_in_the_ending": 1, "outer_planes_before_relaxing": "SiN, CN₂ at 0.7 Å, SiN at 1.3 Å, SiN at 2.8 Å", "on_the_relaxed_bare_face": "each element's outermost atom lies at a depth of 0.0 Å for N, 0.6 Å for Si and 0.6 Å for C", "note": "The lattice lengths are the unstrained crystal's, and the bare levels the strained film's.", "hse06_gap_eV": 5.77, "r2scan_rvv10_gap_without_spin_orbit_coupling_eV": 4.9, "spin_orbit_coupling_included": false, "bare_ionisation_energy_eV": 7.79, "bare_electron_affinity_eV": 2.02}, "fit": "3 cells of Si₂CN₄(100) on 5 of Ca₄As₂O(001), with [013] along [2-10], in 102.6 Å² and 252 atoms; the film is strained by +2.8% and −1.2% in the plane and −1.4% along its normal", "values": {"valence_offset_eV": -2.07, "conduction_offset_eV": 1.84, "work_of_separation_J_per_m2": 1.28, "shortest_distance_across_A": 2.2, "interface_dipole_eV": 1.81, "alignment": "straddling (type I), with the lower conduction edge in Ca₄As₂O and the higher valence edge in Ca₄As₂O"}, "standard_errors": {}, "definitions": {"valence_offset_eV": "The film's valence edge less the substrate's.", "conduction_offset_eV": "The film's conduction edge less the substrate's.", "work_of_separation_J_per_m2": "The energy to part the interface into two relaxed slabs, with the film still strained.", "shortest_distance_across_A": "The shortest distance between an atom of the substrate and one of the film.", "interface_dipole_eV": "How far joining raises the film's levels against the substrate's, from where a common vacuum level puts them."}, "search": ["the learned potential PET-MAD, with D3's dispersion, relaxed 32 placings, and has a work of separation of 1.37 J/m² for this one", "Ca₄As₂O ends, before relaxing and in one cell of its face, in Ca, As at 0.5 Å, Ca₂O at 2.6 Å", "Si₂CN₄ ends, before relaxing and in one cell of its face, in SiN, CN₂ at 0.7 Å, SiN at 1.3 Å, SiN at 2.8 Å"], "other_endings": [], "bonding": "shortest distance across 2.20 Å (N–Ca, the film's atom first); contacts within 1.17 times their covalent radii and 0.7 Å of both atoms' shortest: N–Ca 6.8 per nm² at 2.20–2.73 Å, Si–As 2.9 per nm² at 2.40–2.57 Å, C–Ca 1.0 per nm² at 2.72 Å", "structure": {"cell_A": [[4.53, 9.061, 0.0], [-9.061, 4.53, 0.0], [0.0, 0.0, 53.76]], "symbols": "Ca As Ca Ca O As Ca Ca As Ca Ca O As Ca Ca As Ca Ca O As Ca Ca As Ca Ca O As Ca Ca As Ca Ca O As Ca Ca As Ca Ca O As Ca Ca As Ca Ca O As Ca Ca As Ca Ca O As Ca Ca As Ca Ca O As Ca Ca As Ca Ca O As Ca Ca As Ca Ca O As Ca Ca As Ca Ca O As Ca Ca As Ca Ca O As Ca Ca As Ca Ca O As Ca Ca As Ca Ca O As Ca N Si N C N Si N N Si N C N Si N N Si N C N Si N N Si N C N Si N N Si N C N Si N N Si N C N Si N N Si N C N Si N N Si N C N Si N N Si N C N Si N N Si N C N Si N N Si N C N Si N N Si N C N Si N N Si N C N Si N N Si N C N Si N N Si N C N Si N N Si N C N Si N N Si N C N Si N N Si N C N Si N N Si N C N Si N N Si N C N Si N N Si N C N Si N", "substrate_atoms": 105, "positions_from_the_learned_potential_A": [[-4.53, 4.53, 7.04], [-2.27, 6.79, 7.45], [-2.27, 4.53, 9.56], [-4.53, 6.8, 9.56], [-4.53, 4.53, 9.51], [-2.27, 6.8, 11.66], [-4.53, 4.53, 12.19], [-2.27, 6.8, 14.6], [-4.53, 4.53, 15.13], [-4.53, 6.8, 17.24], [-2.27, 4.53, 17.24], [-2.27, 6.8, 17.24], [-0.0, 9.06, 19.34], [-2.27, 6.8, 19.87], [-4.53, 4.53, 22.28], [-2.27, 6.8, 22.81], [-2.23, 4.53, 24.91], [-4.56, 6.77, 24.84], [-4.48, 4.49, 24.77], [-2.35, 6.94, 27.0], [0.02, 8.87, 27.58], [-4.53, 9.06, 7.04], [-2.27, 11.32, 7.45], [-2.27, 9.06, 9.56], [-4.53, 11.33, 9.56], [-4.53, 9.06, 9.51], [-2.27, 11.33, 11.66], [-4.53, 9.06, 12.19], [-2.27, 11.33, 14.6], [-4.53, 9.06, 15.13], [-4.53, 11.33, 17.24], [-2.27, 9.06, 17.24], [-2.27, 11.33, 17.24], [-4.53, 4.53, 19.34], [-2.27, 11.33, 19.87], [-4.53, 9.06, 22.28], [-2.27, 11.33, 22.81], [-2.3, 9.11, 24.94], [-4.6, 11.31, 24.83], [-4.55, 9.05, 24.81], [-2.43, 11.36, 27.16], [-4.37, 4.75, 27.83], [0.0, 0.0, 7.04], [-6.8, 6.79, 7.45], [-6.8, 4.53, 9.56], [-0.0, 2.27, 9.56], [4.53, 9.06, 9.51], [-6.8, 6.8, 11.66], [-9.06, 4.53, 12.19], [-6.8, 6.8, 14.6], [-9.06, 4.53, 15.13], [0.0, 2.27, 17.24], [-6.8, 4.53, 17.24], [-6.8, 6.8, 17.24], [-4.53, 9.06, 19.34], [-6.8, 6.8, 19.87], [-9.06, 4.53, 22.28], [-6.8, 6.8, 22.81], [-6.76, 4.53, 24.87], [0.06, 2.29, 24.9], [-4.52, 13.58, 24.8], [-6.71, 6.7, 26.83], [-4.84, 9.01, 27.37], [0.0, 4.53, 7.04], [2.26, 6.79, 7.45], [2.26, 4.53, 9.56], [-0.0, 6.8, 9.56], [-0.0, 4.53, 9.51], [2.27, 6.8, 11.66], [0.0, 4.53, 12.19], [2.27, 6.8, 14.6], [0.0, 4.53, 15.13], [0.0, 6.8, 17.24], [-6.8, 9.06, 17.24], [2.27, 6.8, 17.24], [4.53, 9.06, 19.34], [2.27, 6.8, 19.87], [0.0, 4.53, 22.28], [2.27, 6.8, 22.81], [2.22, 4.5, 24.85], [0.03, 6.79, 24.89], [-0.02, 4.55, 24.67], [2.2, 6.75, 26.94], [-4.4, 13.52, 27.27], [0.0, 9.06, 7.04], [-2.27, 2.26, 7.45], [2.26, 9.06, 9.56], [-0.0, 11.33, 9.56], [-0.0, 9.06, 9.51], [-2.27, 2.27, 11.66], [0.0, 9.06, 12.19], [-2.27, 2.27, 14.6], [0.0, 9.06, 15.13], [-4.53, 2.27, 17.24], [2.27, 9.06, 17.24], [-2.27, 2.27, 17.24], [-0.0, 4.53, 19.34], [-2.27, 2.27, 19.87], [0.0, 9.06, 22.28], [-2.27, 2.27, 22.81], [2.28, 9.05, 24.92], [-4.5, 2.29, 25.03], [-0.01, 9.1, 25.13], [-2.02, 2.31, 27.15], [-0.05, 4.7, 27.86], [-5.1, 11.4, 46.72], [3.09, 8.1, 46.16], [1.43, 8.18, 46.12], [0.32, 7.64, 46.07], [-2.3, 11.74, 46.01], [-3.86, 11.08, 45.64], [-0.63, 0.32, 45.37], [-4.28, 11.68, 44.03], [-4.44, 13.39, 43.86], [-7.46, 5.08, 43.56], [1.23, 5.44, 43.4], [2.36, 5.86, 43.25], [-5.05, 10.67, 42.87], [3.4, 9.21, 42.69], [-4.91, 11.47, 41.34], [3.24, 8.4, 41.16], [1.56, 8.25, 40.8], [0.49, 7.69, 40.68], [-2.12, 11.73, 40.54], [-3.68, 11.1, 40.18], [-0.5, 0.34, 40.0], [-4.27, 11.67, 38.66], [-4.43, 13.37, 38.48], [-7.41, 4.95, 38.12], [1.23, 5.44, 37.98], [2.32, 5.98, 37.85], [-5.06, 10.66, 37.5], [3.39, 9.2, 37.32], [-4.91, 11.47, 35.97], [3.24, 8.4, 35.79], [1.56, 8.25, 35.43], [0.49, 7.69, 35.31], [-2.12, 11.73, 35.17], [-3.68, 11.1, 34.81], [-0.5, 0.34, 34.63], [-4.26, 11.66, 33.27], [-4.43, 13.37, 33.12], [-7.47, 5.05, 32.71], [1.24, 5.44, 32.55], [2.35, 5.88, 32.36], [-5.03, 10.67, 32.08], [3.37, 9.16, 31.99], [-4.78, 11.49, 30.53], [3.39, 8.42, 30.42], [1.65, 8.1, 30.14], [0.54, 7.66, 30.0], [-1.96, 11.46, 30.36], [-3.41, 10.94, 29.51], [-0.42, 0.4, 29.35], [-3.59, 6.86, 46.72], [-4.46, 8.1, 46.16], [-6.12, 8.18, 46.12], [-7.23, 7.64, 46.07], [-0.79, 7.21, 46.01], [-2.35, 6.55, 45.64], [-3.65, 9.38, 45.37], [-2.77, 7.15, 44.03], [-2.93, 8.86, 43.86], [-1.42, 9.61, 43.56], [-6.32, 5.44, 43.4], [-5.2, 5.86, 43.25], [-3.54, 6.14, 42.87], [-4.15, 9.21, 42.69], [-3.4, 6.94, 41.34], [-4.31, 8.4, 41.16], [-5.99, 8.25, 40.8], [-7.06, 7.69, 40.68], [-0.61, 7.2, 40.54], [-2.17, 6.57, 40.18], [-3.52, 9.4, 40.0], [-2.76, 7.14, 38.66], [-2.92, 8.83, 38.48], [-1.37, 9.48, 38.12], [-6.32, 5.44, 37.98], [-5.24, 5.98, 37.85], [-3.55, 6.13, 37.5], [-4.16, 9.2, 37.32], [-3.4, 6.94, 35.97], [-4.31, 8.4, 35.79], [-5.99, 8.25, 35.43], [-7.06, 7.69, 35.31], [-0.61, 7.2, 35.17], [-2.17, 6.57, 34.81], [-3.52, 9.4, 34.63], [-2.77, 7.13, 33.27], [-2.94, 8.82, 33.11], [-1.43, 9.52, 32.73], [-6.32, 5.42, 32.59], [-5.2, 5.83, 32.45], [-3.54, 6.11, 32.11], [-4.22, 9.15, 31.98], [-3.44, 6.91, 30.53], [-4.37, 8.37, 30.45], [-6.08, 8.0, 30.1], [-7.24, 7.75, 29.87], [-0.61, 7.35, 29.67], [-2.17, 6.55, 29.37], [-3.68, 9.31, 29.27], [-2.08, 2.33, 46.72], [-2.95, 3.57, 46.16], [-4.61, 3.65, 46.12], [-5.72, 3.11, 46.07], [0.72, 2.68, 46.01], [-0.84, 2.02, 45.64], [-2.14, 4.85, 45.37], [-1.26, 2.62, 44.03], [-1.42, 4.32, 43.86], [0.09, 5.08, 43.56], [-0.28, 9.97, 43.4], [0.85, 10.39, 43.25], [-2.03, 1.6, 42.87], [-2.64, 4.68, 42.69], [-1.89, 2.41, 41.34], [-2.8, 3.87, 41.16], [-4.48, 3.72, 40.8], [-5.55, 3.16, 40.68], [0.9, 2.66, 40.54], [-0.66, 2.04, 40.18], [-2.01, 4.87, 40.0], [-1.25, 2.61, 38.66], [-1.41, 4.3, 38.48], [0.14, 4.95, 38.12], [-0.28, 9.97, 37.98], [0.81, 10.51, 37.85], [-2.04, 1.6, 37.5], [-2.65, 4.67, 37.32], [-1.89, 2.41, 35.97], [-2.8, 3.87, 35.79], [-4.48, 3.72, 35.43], [-5.55, 3.16, 35.31], [0.9, 2.66, 35.17], [-0.66, 2.04, 34.81], [-2.01, 4.87, 34.63], [-1.24, 2.61, 33.27], [-1.4, 4.31, 33.12], [0.1, 5.05, 32.7], [-0.29, 9.92, 32.62], [0.83, 10.38, 32.49], [-2.04, 1.57, 32.13], [-2.66, 4.65, 31.98], [-1.95, 2.4, 30.59], [-2.73, 3.9, 30.45], [-4.44, 3.66, 29.99], [-5.46, 3.0, 30.21], [0.62, 3.09, 29.59], [-0.8, 2.01, 29.37], [-2.07, 4.88, 29.24]], "relaxed_positions_A": [[-4.53, 4.53, 7.04], [-2.27, 6.79, 7.45], [-2.27, 4.53, 9.56], [-4.53, 6.8, 9.56], [-4.53, 4.53, 9.51], [-2.27, 6.8, 11.66], [-4.53, 4.53, 12.19], [-2.27, 6.8, 14.6], [-4.53, 4.53, 15.13], [-4.53, 6.8, 17.24], [-2.27, 4.53, 17.24], [-2.27, 6.8, 17.24], [0.0, 9.06, 19.34], [-2.27, 6.8, 19.87], [-4.53, 4.53, 22.28], [-2.27, 6.8, 22.81], [-2.23, 4.53, 24.9], [-4.56, 6.77, 24.84], [-4.48, 4.49, 24.79], [-2.34, 6.95, 27.01], [0.11, 8.85, 27.62], [-4.53, 9.06, 7.04], [-2.27, 11.32, 7.45], [-2.27, 9.06, 9.56], [-4.53, 11.33, 9.56], [-4.53, 9.06, 9.51], [-2.27, 11.33, 11.66], [-4.53, 9.06, 12.19], [-2.27, 11.33, 14.6], [-4.53, 9.06, 15.13], [-4.53, 11.33, 17.24], [-2.27, 9.06, 17.24], [-2.27, 11.33, 17.24], [-4.53, 4.53, 19.34], [-2.27, 11.33, 19.87], [-4.53, 9.06, 22.28], [-2.27, 11.33, 22.81], [-2.29, 9.11, 24.95], [-4.6, 11.31, 24.83], [-4.54, 9.05, 24.8], [-2.45, 11.35, 27.17], [-4.38, 4.74, 27.82], [0.0, 0.0, 7.04], [-6.8, 6.79, 7.45], [-6.8, 4.53, 9.56], [-0.0, 2.27, 9.56], [4.53, 9.06, 9.51], [-6.8, 6.8, 11.66], [-9.06, 4.53, 12.19], [-6.8, 6.8, 14.6], [-9.06, 4.53, 15.13], [0.0, 2.27, 17.24], [-6.8, 4.53, 17.24], [-6.8, 6.8, 17.24], [-4.53, 9.06, 19.34], [-6.8, 6.8, 19.87], [-9.06, 4.53, 22.28], [-6.8, 6.8, 22.81], [-6.76, 4.54, 24.87], [0.06, 2.29, 24.89], [-4.52, 13.58, 24.79], [-6.72, 6.71, 26.83], [-4.84, 9.0, 27.34], [0.0, 4.53, 7.04], [2.26, 6.79, 7.45], [2.26, 4.53, 9.56], [-0.0, 6.8, 9.56], [-0.0, 4.53, 9.51], [2.27, 6.8, 11.66], [0.0, 4.53, 12.19], [2.27, 6.8, 14.6], [0.0, 4.53, 15.13], [0.0, 6.8, 17.24], [-6.8, 9.06, 17.24], [2.27, 6.8, 17.24], [4.53, 9.06, 19.34], [2.27, 6.8, 19.87], [0.0, 4.53, 22.28], [2.27, 6.8, 22.81], [2.22, 4.5, 24.85], [0.03, 6.79, 24.89], [-0.02, 4.55, 24.67], [2.21, 6.74, 26.91], [-4.4, 13.54, 27.26], [0.0, 9.06, 7.04], [-2.27, 2.26, 7.45], [2.26, 9.06, 9.56], [-0.0, 11.33, 9.56], [-0.0, 9.06, 9.51], [-2.27, 2.27, 11.66], [0.0, 9.06, 12.19], [-2.27, 2.27, 14.6], [0.0, 9.06, 15.13], [-4.53, 2.27, 17.24], [2.27, 9.06, 17.24], [-2.27, 2.27, 17.24], [0.0, 4.53, 19.34], [-2.27, 2.27, 19.87], [0.0, 9.06, 22.28], [-2.27, 2.27, 22.81], [2.28, 9.04, 24.9], [-4.5, 2.28, 25.03], [0.0, 9.1, 25.11], [-2.01, 2.3, 27.15], [-0.05, 4.69, 27.86], [-5.1, 11.39, 46.73], [3.09, 8.1, 46.16], [1.42, 8.18, 46.13], [0.32, 7.64, 46.08], [-2.3, 11.74, 46.02], [-3.87, 11.08, 45.65], [-0.63, 0.32, 45.38], [-4.28, 11.68, 44.04], [-4.44, 13.38, 43.87], [-7.47, 5.08, 43.57], [1.23, 5.44, 43.41], [2.35, 5.86, 43.26], [-5.05, 10.66, 42.88], [3.4, 9.21, 42.7], [-4.92, 11.47, 41.35], [3.23, 8.4, 41.17], [1.56, 8.25, 40.81], [0.48, 7.69, 40.69], [-2.12, 11.72, 40.55], [-3.68, 11.1, 40.19], [-0.5, 0.34, 40.01], [-4.27, 11.67, 38.67], [-4.44, 13.36, 38.49], [-7.41, 4.95, 38.13], [1.23, 5.44, 37.99], [2.31, 5.98, 37.86], [-5.07, 10.66, 37.51], [3.38, 9.2, 37.33], [-4.92, 11.47, 35.98], [3.23, 8.4, 35.8], [1.56, 8.25, 35.44], [0.48, 7.69, 35.32], [-2.12, 11.72, 35.18], [-3.68, 11.1, 34.82], [-0.5, 0.34, 34.63], [-4.26, 11.66, 33.28], [-4.44, 13.37, 33.12], [-7.48, 5.07, 32.73], [1.24, 5.46, 32.57], [2.35, 5.9, 32.38], [-5.03, 10.67, 32.08], [3.36, 9.16, 31.99], [-4.79, 11.49, 30.54], [3.37, 8.42, 30.42], [1.63, 8.14, 30.12], [0.52, 7.66, 30.03], [-1.98, 11.45, 30.36], [-3.42, 10.92, 29.5], [-0.45, 0.4, 29.34], [-3.59, 6.86, 46.73], [-4.46, 8.1, 46.16], [-6.13, 8.18, 46.13], [-7.23, 7.64, 46.08], [-0.79, 7.21, 46.02], [-2.36, 6.54, 45.65], [-3.65, 9.38, 45.38], [-2.77, 7.15, 44.04], [-2.93, 8.85, 43.87], [-1.43, 9.61, 43.57], [-6.32, 5.44, 43.41], [-5.2, 5.86, 43.26], [-3.54, 6.13, 42.88], [-4.15, 9.21, 42.7], [-3.41, 6.94, 41.35], [-4.32, 8.4, 41.17], [-5.99, 8.25, 40.81], [-7.07, 7.69, 40.69], [-0.61, 7.19, 40.55], [-2.17, 6.57, 40.19], [-3.52, 9.4, 40.01], [-2.76, 7.14, 38.67], [-2.93, 8.83, 38.49], [-1.37, 9.48, 38.13], [-6.32, 5.44, 37.99], [-5.24, 5.98, 37.86], [-3.56, 6.13, 37.51], [-4.17, 9.2, 37.33], [-3.41, 6.94, 35.98], [-4.32, 8.4, 35.8], [-5.99, 8.25, 35.44], [-7.07, 7.69, 35.32], [-0.61, 7.19, 35.18], [-2.17, 6.57, 34.82], [-3.52, 9.4, 34.63], [-2.77, 7.13, 33.28], [-2.95, 8.83, 33.12], [-1.44, 9.54, 32.75], [-6.33, 5.43, 32.61], [-5.19, 5.84, 32.49], [-3.54, 6.11, 32.12], [-4.22, 9.15, 31.99], [-3.46, 6.9, 30.55], [-4.39, 8.35, 30.46], [-6.11, 7.99, 30.15], [-7.27, 7.75, 29.9], [-0.62, 7.3, 29.74], [-2.18, 6.55, 29.37], [-3.73, 9.3, 29.27], [-2.08, 2.33, 46.73], [-2.95, 3.57, 46.16], [-4.62, 3.64, 46.13], [-5.72, 3.11, 46.08], [0.72, 2.68, 46.02], [-0.85, 2.01, 45.65], [-2.14, 4.85, 45.38], [-1.26, 2.62, 44.04], [-1.42, 4.32, 43.87], [0.08, 5.08, 43.57], [-0.28, 9.97, 43.41], [0.84, 10.39, 43.26], [-2.03, 1.6, 42.88], [-2.64, 4.68, 42.7], [-1.9, 2.41, 41.35], [-2.81, 3.87, 41.17], [-4.48, 3.72, 40.81], [-5.56, 3.16, 40.69], [0.9, 2.66, 40.55], [-0.66, 2.04, 40.19], [-2.01, 4.87, 40.01], [-1.25, 2.61, 38.67], [-1.42, 4.3, 38.49], [0.14, 4.95, 38.13], [-0.28, 9.97, 37.99], [0.8, 10.51, 37.86], [-2.05, 1.6, 37.51], [-2.66, 4.67, 37.33], [-1.9, 2.41, 35.98], [-2.81, 3.87, 35.8], [-4.48, 3.72, 35.44], [-5.56, 3.16, 35.32], [0.9, 2.66, 35.18], [-0.66, 2.04, 34.82], [-2.01, 4.87, 34.63], [-1.24, 2.6, 33.29], [-1.4, 4.31, 33.12], [0.1, 5.06, 32.73], [-0.3, 9.94, 32.65], [0.83, 10.38, 32.53], [-2.05, 1.57, 32.14], [-2.66, 4.65, 31.99], [-1.97, 2.39, 30.61], [-2.75, 3.9, 30.45], [-4.46, 3.66, 30.02], [-5.48, 3.0, 30.23], [0.59, 3.08, 29.62], [-0.84, 2.01, 29.36], [-2.09, 4.86, 29.25]], "largest_force_eV_per_A": 0.063}, "run_times": ["structure search with the learned potential PET-MAD and D3 (252 atoms): 846 s on 16 vCPUs (AMD EPYC).", "r²SCAN+rVV10 potentials and edges of a bulk crystal in our DFT code, 2 runs (7 to 14 atoms): 5 s each on 16 vCPUs (AMD EPYC).", "HSE06 band edges of a bulk crystal in our DFT code, 2 runs (7 to 14 atoms): 9 to 16 s each on 16 vCPUs (AMD EPYC).", "r²SCAN+rVV10 relaxation of a slab in our DFT code, 3 runs (105 to 252 atoms): 81 to 706 s each on 16 vCPUs (AMD EPYC).", "r²SCAN+rVV10 single point of a slab in our DFT code, 3 runs (105 to 252 atoms): 31 to 263 s each on 16 vCPUs (AMD EPYC, Intel Xeon)."]}